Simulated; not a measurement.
{"reaction": "Mo((CH3)3CN)2Cl2 + H2O → Mo((CH3)3CNH)((CH3)3CN)(OH)Cl2", "what": "Addition in the gas: the H–OH bond of H2O adds across Mo=(CH3)3CN, with OH going to Mo.", "abbreviations": {"(CH3)3CN": "tert-butylimido, bound by N"}, "about": "One reaction of two uncharged molecules in the gas. The first is a precursor for atomic layer or chemical vapour deposition, a fragment of one or the product of its earlier exchanges, and the other a co-reactant, etchant, by-product or radical that it may meet. Such reactions run where doses overlap, and are only analogues of those on a surface. The reaction was listed by rule, so the same pair may react faster in another way, and its molecules may never have been made. Each is taken as a monomer, though some, such as BH3 and many of Al's, dimerise. Formulas show which atoms are joined, and no multiple bonds.", "method": {"program": "PySCF 2.15.1, in Gaussian basis sets with density fitting. Elements beyond Kr have scalar-relativistic core potentials, and lighter ones no relativity.", "search": "The learned potential OrbMol-v2 searched each molecule's shapes, conformers and spins. It sought the path from random guesses with the bonds half made, and by drawing the free molecules together, and followed each saddle down on both sides. Isomers of one complex are taken to interconvert freely.", "structures": "The lowest few forms of each molecule and the lowest path's saddles were relaxed in ωB97X-D3(BJ), in def2-TZVP with def2-SVP on C and H. So were that path's intermediates, and the reactants' complex and the deepest one where the potential binds them by over 34 kJ/mol, in one whole spin. That functional also gave the harmonic vibrations (by finite differences), the dipoles, the Mayer bond orders and the Hirshfeld charges, whose free atoms are spherical, spin-restricted Hartree–Fock ones.", "energies": "Single points on those structures in def2-TZVPD, with no counterpoise correction. ωB97M-V is the main method, and each molecule has the spin that is lowest in it. Open shells are unrestricted, and so is a singlet saddle, pair's complex or molecule with a partly filled d shell, where ωB97X-D3(BJ) finds that lower. Those states were tested for stability only in that functional, from which the others start. The d⁰ molecules of Cr, Ru and Os were tested too, unless a doubt says otherwise, but are taken as open shells only where all four functionals prefer that by 8 kJ/mol or more, since exact exchange favours it. Other singlet molecules are restricted and untested. r²SCAN has no exact exchange, and usually puts barriers too low. Spin–orbit coupling is left out, but for the levels of free O, OH and halogen atoms, which are from separate first-order PBE0 runs in our DFT code.", "thermal_terms": "Ideal gases at 1 bar, of rigid rotors with unscaled harmonic vibrations, each in one conformer. The entropy of modes under about 100 cm⁻¹ is damped by Grimme's formula. All the methods share these terms.", "rates": "Transition-state theory from the free reactants over each saddle, with Eckart's tunnelling. That is in series with their meeting, as hard spheres 5 Å across, and with the products' parting, by detailed balance with such a meeting (or for a single product, with its falling apart at kT/h). They're forward rates, in the limit of high pressure, with any complex in a steady state. An error of 10 kJ/mol changes one eightfold at 300 °C. The shared entropies' error can be tenfold too, and isn't in the spread."}, "known_errors": ["Against measurements on small molecules, ωB97M-V missed three of our five marks. Its reaction enthalpies are off by 7 kJ/mol on average (8%) in 27 cases with no transition metal, which passed, and by 20 (24%) in 14 with one, which missed. Its 16 rates of abstraction are off threefold on average, which passed. Its 12 other rates are off twentyfold, and their changes between like cases by 106%, which missed. The worst are its only two of transition metals: Ti(NMe2)4 with NH3 is ten million times too slow, for no known reason, and Fe(CO)4 with H2, which changes spin, 20,000 times too fast. Its 20 activation energies are off by 7 kJ/mol (42%), which missed. In that order CCSD(T), which lacks that Ti case, is off by 6%, 16%, elevenfold, eightfold and 21%. Four more cases have no calculated rate. Nearly all the rates are of silanes and germanes, and none is of Mo, W, Ru, Rh or Ir, nor of an exchange between centres, a silylation, an addition to an oxo or a transfer of O.", "In 47 random cases with a rate, most of them small, a separate search from other random starts gave one over ten times higher in 1 (2%), by 300,000 times, and over ten times lower in 2.", "DFT refines only the potential's lowest saddle for a stage, unless that fails. "], "molecules": {"Mo((CH3)3CN)2Cl2": {"spin": "singlet", "charges_e": ["Mo +0.70"], "dipole_D": 4.98, "symmetry_number": 2}, "H2O": {"spin": "singlet", "reacting_bonds": ["H–O 0.96 Å, order 1.00"], "dipole_D": 2.05, "symmetry_number": 2}, "Mo((CH3)3CNH)((CH3)3CN)(OH)Cl2": {"spin": "singlet", "reacting_bonds": ["Mo–O 1.91 Å, order 0.99", "H–N 1.01 Å, order 0.94"], "charges_e": ["Mo +0.77"], "dipole_D": 3.96, "symmetry_number": 1}}, "the_parted_bond_in_the_product": "H–O 4.37 Å, order 0.00", "reaction_enthalpy_at_298_K_kJ_mol": {"ωB97M-V": -44.7, "PW6B95-D3(BJ)": -40.4, "PBE0-D3(BJ)": -40.7, "r²SCAN-D4": -51.8, "range": "11.4 kJ/mol, 26% of their mean size", "signs": "agree"}, "of_which_zero_point_kJ_mol": 12.2, "reaction_entropy_at_298_K_J_mol_K": -155.0, "ωB97M-V_reaction_free_energy_at_1_bar_kJ_mol": {"100 °C": 13.0, "200 °C": 28.3, "300 °C": 43.4, "400 °C": 58.2}, "paths": [{"whole_spin": "singlet", "tries": 224, "path": "The lowest found. A lower one may exist.", "stages": [{"saddle_between": "the reactants' complex and the product, by descents on the potential, whose saddle is like this one", "imaginary_mode_cm-1": "1438i", "enthalpy_over_the_free_reactants_at_298_K_kJ_mol": {"ωB97M-V": 43.5, "PW6B95-D3(BJ)": 47.3, "PBE0-D3(BJ)": 41.0, "r²SCAN-D4": 31.9, "range": "15.4 kJ/mol, 38% of their mean size", "signs": "agree"}, "of_which_zero_point_kJ_mol": 1.0, "entropy_at_298_K_J_mol_K": -166.5, "parting": ["H–O 1.31 Å, order 0.41"], "forming": ["Mo–O 2.20 Å, order 0.56", "H–N 1.22 Å, order 0.47"], "charge_on_the_first_reactants_atoms_e": 0.13, "structure_Å": "Mo 0.00 0.00 0.00; C -1.96 3.72 -0.24; H -2.07 4.72 0.21; H -2.95 3.23 -0.22; H -1.66 3.84 -1.29; C -0.93 2.89 0.54; C -1.38 2.70 1.99; H -2.36 2.19 2.02; H -0.66 2.08 2.54; H -1.47 3.67 2.50; C 0.45 3.56 0.47; H 0.78 3.66 -0.57; H 0.41 4.56 0.93; H 1.19 2.96 1.01; N -0.86 1.58 -0.10; C 1.94 1.05 3.34; H 2.78 1.03 4.05; H 1.06 0.62 3.82; H 1.73 2.11 3.10; C 2.32 0.26 2.08; C 3.50 0.89 1.34; H 3.29 1.94 1.08; H 3.71 0.35 0.41; H 4.40 0.86 1.98; C 2.60 -1.21 2.42; H 3.45 -1.27 3.12; H 2.85 -1.77 1.51; H 1.72 -1.67 2.89; N 1.19 0.25 1.17; Cl 1.48 -0.37 -1.74; Cl -1.22 -1.56 1.14; O -1.55 -0.14 -1.56; H -1.49 1.06 -1.02; H -1.22 -0.21 -2.47"}], "lowest_complexes_found": [{"what": "the reactants' complex", "enthalpy_over_the_free_reactants_at_298_K_kJ_mol": {"ωB97M-V": -44.1, "PW6B95-D3(BJ)": -38.1, "PBE0-D3(BJ)": -36.5, "r²SCAN-D4": -38.5, "range": "7.6 kJ/mol, 19% of their mean size", "signs": "agree"}, "entropy_at_298_K_J_mol_K": -145.9, "parting": ["H–O 0.97 Å, order 0.94"], "forming": ["Mo–O 2.32 Å, order 0.31", "H–N 3.70 Å, order 0.00"], "charge_on_the_first_reactants_atoms_e": -0.15}]}], "rates": {"°C": [100, 200, 300, 400], "log10_rate_constant_cm3_per_molecule_and_s": {"ωB97M-V": [-20.5, -19.3, -18.4, -17.7], "PW6B95-D3(BJ)": [-21.0, -19.7, -18.7, -18.0], "PBE0-D3(BJ)": [-20.2, -19.0, -18.2, -17.5], "r²SCAN-D4": [-18.9, -18.0, -17.3, -16.8], "range": [2.1, 1.7, 1.4, 1.2]}, "ωB97M-V_log10_chance_per_collision": [-11.2, -10.1, -9.2, -8.6], "ωB97M-V_limited_at_300_°C_by": "a saddle", "ωB97M-V_tunnelling_factor_at_the_highest_saddle": [4.6, 2.5, 1.8, 1.5]}, "doubts": ["A single product has to lose its energy in collisions, so at a reactor's low pressure the rate can be far lower, or the product may fall apart in another way."], "run_times": ["search over shapes, conformers and spins, with the learned potential OrbMol-v2, 2 runs (31 to 34 atoms): 95 to 271 s each on 16 vCPUs (AMD EPYC, Intel Xeon).", "ωB97X-D3(BJ) relaxations and vibrations, and single points in four functionals, in PySCF, 2 runs (31 to 34 atoms): 3,933 to 9,355 s each on 16 vCPUs (AMD EPYC, Intel Xeon).", "search over shapes, conformers and spins, with the learned potential OrbMol-v2 (3 atoms): 13 s on 4 vCPUs (Intel Xeon).", "ωB97X-D3(BJ) relaxations and vibrations, and single points in four functionals, in PySCF (3 atoms): 18 s on 4 vCPUs (AMD EPYC).", "search for a reaction's path, with the learned potential OrbMol-v2, 2 runs (34 atoms): 1,603 to 2,293 s each on 16 vCPUs (AMD EPYC).", "ωB97X-D3(BJ) saddle search and vibrations, and single points in four functionals, in PySCF (34 atoms): 9,724 s on 16 vCPUs (AMD EPYC).", "ωB97X-D3(BJ) relaxation of a complex, its vibrations, and single points in four functionals, in PySCF (34 atoms): 7,549 s on 16 vCPUs (AMD EPYC)."]}